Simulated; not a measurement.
{"formula": "RbK4At5", "space_group": "Immm", "property": "Bader charges", "method": {"name": "r²SCAN+rVV10, with Bader's analysis of the density", "program": "our DFT code", "known_error": "In our tests on over 100 crystals, our DFT code's and VASP's mean charges of an element differed by 0.01 e in the median, and by about 0.3 e at most, in perchlorates, where our DFT code's match a calculation with all the electrons."}, "notes": ["A Bader charge is not an oxidation state: in a salt it's usually smaller, and in an alloy it also counts how the atoms share the space.", "Our own script averages the atoms' charges, and gives any maximum of the density on a bond between two like atoms of a non-metal or metalloid to those atoms.", "The values leave out spin–orbit coupling.", "The remaining notes are on the crystal's structure and ground state.", "Nearly all the compounds of At from which the hull is built are copies of like elements' compounds, so a missing competing phase is likelier than usual.", "Spin–orbit coupling, left out unless a result names it, is strong in At. In our r²SCAN tests it raised four astatides' formation energies by 0.2 eV per At atom, lowered KAtF₄'s by as much, and narrowed the astatides' gaps by up to 0.9 eV.", "The gap in r²SCAN+rVV10 is typically 20 to 30% too narrow, by our tests.", "With spin–orbit coupling a gap in r²SCAN+rVV10 is usually too narrow, so it needn't be nearer the real one than the gap without."], "structure": {"cell": {"a": 5.113, "b": 7.248, "c": 25.61}, "sites": [["Rb", "2a", 0, 0, 0], ["K", "4i", 0, 0, 0.2024], ["K", "4i", 0, 0, 0.3996], ["At", "2d", 0.5, 0, 0.5], ["At", "4j", 0.5, 0, 0.1046], ["At", "4j", 0.5, 0, 0.301]], "relaxed_in": "r²SCAN+rVV10", "starting_structure": "a guess, made by putting other elements into another crystal's structure, with its cell estimated from like compounds, by learned potentials and a fit to DFT's volumes"}, "values": {"mean_charges_e": {"Rb": 0.8, "K": 0.82, "At": -0.81}, "mean_basin_volumes_Å3": {"Rb": 30.3, "K": 23.7, "At": 69.8}}, "ground_state": {"method": "r²SCAN+rVV10", "program": "our DFT code", "energy_above_hull_meV_per_atom": 1, "magnetic_order": "none"}, "run_times": {"this_property": ["Our DFT code, r²SCAN+rVV10 single point with Bader charges (10 atoms, 80 k-points): 53 s on 4 vCPUs (Intel Xeon)."]}}